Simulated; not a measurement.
{"material": "P31c Si₃N₄(10-10) on Fm-3m Na₂S(110)", "family": "junctions of semiconductors and insulators", "design": {"substrate": "Na2S", "film": "Si3N4 P31c", "fit": 1}, "method": "One abrupt interface between two stoichiometric slabs in vacuum, at 0 K, with the film strained to the substrate. Indices are on the axes of each space group's standard setting. Each crystal was relaxed beforehand in r²SCAN+rVV10 in VASP. The learned potential PET-MAD ranked its faces and endings, and with D3 chose the arrangement, and but for magnetic metals and some other magnets set the film's thinning and inner displacements and each slab's far face, which DFT holds as they are. r²SCAN+rVV10 in our DFT code (PAW, 480 eV, dipole correction) relaxed up to 6 Å on each side of the interface, and the same atoms of each slab alone, for up to three pairs of endings. The values are those of the pair with the highest work of separation less the cost of its two cuts, which is the potential's less what the bare slabs gain in DFT. Band edges are those of the unstrained bulk crystals in HSE06, plus any spin–orbit shift from r²SCAN in VASP, lined up by the atoms' potentials in each slab's middle, and followed to the interface along any field there.", "check_against_measurements": {"summary": "The valence offsets were compared with published measurements on 103 pairs, whatever face was measured, and the conduction offsets on 40, many of them derived from measured gaps. They were 0.91 and 0.93 eV off (root mean square). Half of the valence offsets were within 0.38 eV, but 19 missed by over 1 eV, and the worst by 3.9 eV. Sorted afterwards, those with a face that is said to be made neutral by a partly filled plane, or with a warning of a field, did no better than predicting no change, and those with a gap of over 6 eV were about 1.2 eV off. The work and the dipole are unchecked. About a fifth of the library was added after this comparison: most of its magnets, ordered alloys and semimetals, every crystal of over 24 atoms, and those with Pr, Nd or a noble gas.", "properties": {"valence offset": {"bar": "missed, with a mean error in a change of 0.92 eV, against a bar of 0.35 and 1.76 for predicting no change", "least_change_taken_as_resolved": "0.95 eV"}, "conduction offset": {"bar": "missed, with a mean error in a change of 0.70 eV, against a bar of 0.35 and 1.42 for predicting no change", "least_change_taken_as_resolved": "0.95 eV"}}}, "known_limit": "Our DFT code often warns that a k-mesh, which is shifted off Γ, lacks the crystal's symmetry. For 107 bulk crystals with that warning, the HSE06 gaps were within 0.1 eV of VASP's. Its effect on the slabs is untested.", "warnings": ["Only those faces of Si₃N₄ that have small cells were tried, so it may have one of lower energy.", "Nothing tests how far the two crystals would react in time, or whether this interface could be grown. Other faces, endings or oxygen contents can give very different values."], "caution": "Some of these results are doubtful; see the notes after them.", "substrate": {"formula": "Na2S", "space_group": "Fm-3m", "lattice_lengths_A": [6.476, 6.476, 6.476], "face": "(110)", "cells_in_the_ending": 1, "outer_planes_before_relaxing": "Na₂S, Na₂S at 2.3 Å", "on_the_relaxed_bare_face": "each element's outermost atom lies at a depth of 0.0 Å for Na and 0.0 Å for S", "hse06_gap_eV": 3.59, "r2scan_rvv10_gap_without_spin_orbit_coupling_eV": 3.07, "spin_orbit_coupling_included": false, "bare_ionisation_energy_eV": 5.49, "bare_electron_affinity_eV": 1.9}, "film": {"formula": "Si3N4", "space_group": "P31c", "lattice_lengths_A": [7.744, 7.744, 5.614], "face": "(10-10)", "cells_in_the_ending": 1, "outer_planes_before_relaxing": "Si, SiN at 0.7 Å, N₄ at 1.2 Å, Si at 1.7 Å (the cut goes through a plane of Si₂, and leaves it partly filled, with Si)", "on_the_relaxed_bare_face": "each element's outermost atom lies at a depth of 0.0 Å for Si and 0.2 Å for N", "note": "The lattice lengths are the unstrained crystal's, and the bare levels the strained film's.", "hse06_gap_eV": 6.14, "r2scan_rvv10_gap_without_spin_orbit_coupling_eV": 5.31, "spin_orbit_coupling_included": false, "bare_ionisation_energy_eV": 6.72, "bare_electron_affinity_eV": 0.57}, "fit": "2 cells of Si₃N₄(10-10) on 3 of Na₂S(110), with [1-210] along [1-1-2], in 89.0 Å² and 240 atoms; the film is strained by +2.4% and −0.1% in the plane and −0.8% along its normal", "values": {"valence_offset_eV": -0.55, "conduction_offset_eV": 2.01, "work_of_separation_J_per_m2": 1.58, "shortest_distance_across_A": 2.04, "interface_dipole_eV": 0.67, "alignment": "straddling (type I), with the lower conduction edge in Na₂S and the higher valence edge in Na₂S"}, "standard_errors": {}, "definitions": {"valence_offset_eV": "The film's valence edge less the substrate's.", "conduction_offset_eV": "The film's conduction edge less the substrate's.", "work_of_separation_J_per_m2": "The energy to part the interface into two relaxed slabs, with the film still strained.", "shortest_distance_across_A": "The shortest distance between an atom of the substrate and one of the film.", "interface_dipole_eV": "How far joining raises the film's levels against the substrate's, from where a common vacuum level puts them."}, "search": ["the learned potential PET-MAD, with D3's dispersion, relaxed 32 placings of 2 pairs of endings, and has a work of separation of 1.70 J/m² for this one", "Na₂S ends, before relaxing and in one cell of its face, in Na₂S, Na₂S at 2.3 Å", "Si₃N₄ ends, before relaxing and in one cell of its face, in Si, SiN at 0.7 Å, N₄ at 1.2 Å, Si at 1.7 Å (the cut goes through a plane of Si₂, and leaves it partly filled, with Si)"], "other_endings": ["in the same DFT with Si₃N₄ ending in N₂, Si₂N at 0.5 Å, Si at 1.1 Å, Si at 1.7 Å (the cut goes through a plane of N₄, and leaves it partly filled, with N₂), which ranks 0.66 J/m² behind: valence offset −0.04 eV, conduction offset +2.52 eV, dipole +3.37 eV and work of separation 1.42 J/m², with a bare ionisation energy of 8.90 eV for Si₃N₄ and Si–S nearest across (its joined cell's furthest atom, of S, moved 1.99 Å; less sure, for states deep in a bare slab's gap, a rearranged joined cell, a rearranged bare slab and the start of a reaction or of mixing)"], "bonding": "shortest distance across 2.04 Å (Si–S, the film's atom first); contacts within 1.17 times their covalent radii and 0.7 Å of both atoms' shortest: Si–S 2.2 per nm² at 2.04–2.08 Å, N–Na 7.9 per nm² at 2.28–2.73 Å, Si–Na 3.4 per nm² at 3.11–3.20 Å", "structure": {"cell_A": [[4.579, 6.476, 0.0], [-9.158, 6.476, 0.0], [0.0, 0.0, 50.4]], "symbols": "Na Na S Na Na S Na Na S Na Na S Na Na S Na Na S Na Na S Na Na S Na Na S Na Na S Na Na S Na Na S Na Na S Na Na S Na Na S Na Na S Na Na S Na Na S Na Na S Na Na S Na Na S Na Na S Na Na S Na Na S Si Si N N N N N Si Si Si Si N N N N N N Si Si Si Si N N N N N Si Si Si Si N N N N N Si Si Si Si N N N N N N Si Si Si Si N N N N N Si Si Si Si N N N N N Si Si Si Si N N N N N N Si Si Si Si N N N N N Si Si Si Si N N N N N Si Si Si Si N N N N N N Si Si Si Si N N N N N Si Si Si Si N N N N N Si Si Si Si N N N N N N Si Si Si Si N N N N N Si Si Si Si N N N N N Si Si Si Si N N N N N N Si Si Si Si N N N N N Si Si", "substrate_atoms": 72, "positions_from_the_learned_potential_A": [[-4.58, 11.2, 6.67], [-4.58, 8.22, 6.66], [-2.28, 9.71, 6.69], [-2.29, 8.1, 8.92], [-2.29, 11.33, 8.92], [-4.58, 6.48, 8.85], [-4.58, 11.33, 11.19], [-4.58, 8.09, 11.19], [-2.29, 9.71, 11.19], [-2.29, 8.09, 13.48], [-6.87, 4.86, 13.48], [-4.58, 6.48, 13.48], [-4.58, 11.33, 15.77], [-4.58, 8.09, 15.77], [-2.29, 9.71, 15.77], [-2.29, 8.09, 18.06], [-2.29, 11.33, 18.06], [-4.58, 6.48, 18.06], [-4.55, 11.15, 20.21], [-4.86, 8.17, 20.43], [-2.19, 9.62, 20.25], [-2.74, 7.95, 22.6], [-1.77, 10.83, 22.74], [-5.03, 6.51, 22.42], [0.0, 4.72, 6.67], [0.0, 1.75, 6.66], [-6.86, 9.71, 6.69], [-6.87, 8.1, 8.92], [2.29, 4.85, 8.92], [-0.0, 0.0, 8.85], [0.0, 4.86, 11.19], [-0.0, 1.62, 11.19], [2.29, 3.24, 11.19], [-6.87, 8.09, 13.48], [2.29, 4.86, 13.48], [0.0, 0.0, 13.48], [0.0, 4.86, 15.77], [0.0, 1.62, 15.77], [-6.87, 9.71, 15.77], [-6.87, 8.09, 18.06], [2.29, 4.86, 18.06], [0.0, 0.0, 18.06], [-0.15, 4.89, 20.38], [0.07, 1.69, 20.24], [2.11, 3.38, 20.23], [-7.07, 7.01, 24.45], [2.0, 4.27, 22.86], [-4.41, 10.26, 22.73], [-4.58, 4.72, 6.67], [0.0, 8.22, 6.66], [-2.28, 3.24, 6.69], [-2.29, 1.63, 8.92], [-2.29, 4.85, 8.92], [-0.0, 6.48, 8.85], [-4.58, 4.86, 11.19], [0.0, 8.09, 11.19], [-2.29, 3.24, 11.19], [-2.29, 1.62, 13.48], [-2.29, 4.86, 13.48], [-0.0, 6.48, 13.48], [-4.58, 4.86, 15.77], [0.0, 8.09, 15.77], [-2.29, 3.24, 15.77], [-2.29, 1.62, 18.06], [-2.29, 4.86, 18.06], [-0.0, 6.48, 18.06], [-4.49, 4.9, 20.35], [0.07, 8.17, 20.33], [-2.22, 3.12, 20.57], [-2.0, 1.92, 23.34], [-3.33, 5.16, 23.95], [0.13, 6.62, 22.65], [2.11, 5.28, 43.74], [-3.73, 11.38, 43.1], [-3.63, 9.72, 43.59], [3.67, 5.25, 43.27], [-7.11, 5.91, 43.46], [-3.51, 7.26, 43.27], [-6.2, 8.41, 42.91], [-4.58, 8.53, 42.66], [1.79, 2.91, 42.15], [3.53, 5.28, 41.46], [-6.91, 6.94, 42.19], [0.95, 1.56, 41.49], [-3.98, 11.47, 41.3], [-4.26, 8.8, 40.99], [2.54, 3.97, 40.98], [-1.65, 10.03, 40.98], [-5.79, 6.44, 40.87], [-0.51, 1.6, 40.57], [-3.32, 10.15, 40.47], [-5.06, 7.72, 39.93], [2.37, 3.7, 39.3], [-3.87, 6.97, 38.91], [-6.14, 8.62, 38.93], [-0.4, 1.23, 38.83], [-3.21, 10.18, 38.75], [3.34, 4.89, 38.45], [2.99, 6.58, 38.2], [0.13, 2.54, 37.81], [-4.46, 10.63, 37.63], [-6.16, 8.2, 37.25], [-5.82, 6.51, 37.0], [1.38, 2.09, 36.69], [-4.99, 9.32, 36.61], [-1.56, 10.26, 36.51], [-3.88, 11.82, 36.49], [-6.78, 5.35, 36.1], [4.08, 6.12, 35.5], [1.23, 2.1, 34.96], [-5.14, 9.7, 34.92], [3.26, 4.79, 34.7], [-6.27, 8.46, 34.42], [-6.58, 5.61, 34.4], [0.28, 0.75, 34.4], [-3.98, 6.84, 34.38], [-3.61, 9.64, 34.08], [1.73, 4.84, 33.86], [-5.64, 6.96, 33.83], [-2.79, 10.98, 33.29], [0.09, 0.49, 32.69], [-1.59, 10.2, 32.3], [-3.84, 11.88, 32.28], [1.88, 4.47, 32.18], [-5.5, 6.95, 32.1], [1.05, 1.65, 31.79], [0.7, 3.35, 31.54], [2.42, 5.77, 31.16], [-6.74, 7.39, 30.97], [-3.87, 11.44, 30.6], [-3.53, 9.75, 30.34], [3.67, 5.37, 30.04], [-7.29, 6.11, 29.92], [-3.85, 7.0, 29.86], [-6.17, 8.58, 29.87], [-4.5, 8.57, 29.48], [1.8, 2.87, 28.86], [3.54, 5.33, 28.33], [-7.41, 6.48, 28.2], [1.06, 1.6, 27.88], [-3.97, 11.68, 27.8], [-4.33, 8.83, 27.81], [2.61, 3.96, 27.82], [-1.7, 9.88, 27.51], [-5.95, 6.45, 27.23], [-0.08, 2.1, 26.59], [-3.38, 10.16, 27.3], [-5.04, 7.81, 26.61], [2.36, 3.67, 26.15], [-3.87, 6.75, 25.91], [-5.8, 8.87, 25.48], [-0.35, 1.09, 25.25], [-3.24, 10.12, 25.57], [3.22, 4.85, 25.21], [3.06, 6.48, 25.7], [-4.73, 10.14, 24.74], [-2.47, 8.52, 43.74], [0.85, 8.15, 43.1], [0.95, 6.48, 43.59], [-0.91, 8.49, 43.27], [-2.53, 2.67, 43.46], [1.07, 4.03, 43.27], [-1.62, 5.17, 42.91], [-0.0, 5.3, 42.66], [-2.79, 6.15, 42.15], [-1.05, 8.52, 41.46], [-2.33, 3.7, 42.19], [-3.63, 4.79, 41.49], [0.6, 8.23, 41.3], [0.32, 5.57, 40.99], [-2.04, 7.21, 40.98], [2.93, 6.79, 40.98], [-1.21, 3.2, 40.87], [-5.09, 4.84, 40.57], [1.26, 6.91, 40.47], [-0.48, 4.48, 39.93], [-2.2, 6.94, 39.3], [0.7, 3.73, 38.91], [-1.56, 5.38, 38.93], [-4.98, 4.47, 38.83], [1.37, 6.95, 38.75], [-1.24, 8.13, 38.45], [-1.59, 9.82, 38.2], [-4.45, 5.77, 37.81], [0.12, 7.39, 37.63], [-1.58, 4.96, 37.25], [-1.24, 3.27, 37.0], [-3.2, 5.33, 36.69], [-0.41, 6.09, 36.61], [3.02, 7.02, 36.51], [0.7, 8.58, 36.49], [-2.2, 2.11, 36.1], [-0.5, 9.36, 35.5], [-3.35, 5.34, 34.96], [-0.56, 6.46, 34.92], [-1.32, 8.03, 34.7], [-1.69, 5.22, 34.42], [-2.01, 2.37, 34.4], [-4.3, 3.99, 34.4], [0.6, 3.6, 34.38], [0.97, 6.41, 34.08], [-2.85, 8.08, 33.86], [-1.06, 3.72, 33.83], [1.79, 7.74, 33.29], [-4.49, 3.73, 32.69], [2.99, 6.96, 32.3], [0.73, 8.64, 32.28], [-2.69, 7.7, 32.18], [-0.92, 3.71, 32.1], [-3.53, 4.89, 31.79], [-3.88, 6.58, 31.54], [-2.16, 9.01, 31.16], [-2.17, 4.15, 30.97], [0.71, 8.2, 30.6], [1.05, 6.51, 30.34], [-0.91, 8.6, 30.05], [-2.71, 2.87, 29.92], [0.72, 3.76, 29.86], [-1.59, 5.35, 29.88], [0.09, 5.33, 29.47], [-2.76, 6.11, 28.86], [-1.03, 8.56, 28.34], [-2.82, 3.23, 28.2], [-3.52, 4.83, 27.92], [0.62, 8.44, 27.8], [0.25, 5.6, 27.79], [-1.95, 7.2, 27.82], [2.87, 6.65, 27.47], [-1.36, 3.2, 27.24], [-4.66, 5.32, 26.65], [1.19, 6.93, 27.26], [-0.48, 4.56, 26.59], [-2.21, 6.92, 26.15], [0.7, 3.54, 25.85], [-1.25, 5.62, 25.46], [-4.92, 4.3, 25.33], [1.33, 6.91, 25.51], [-1.36, 8.08, 25.16], [-1.52, 9.71, 25.73], [-0.18, 6.84, 24.69]], "relaxed_positions_A": [[-4.58, 11.2, 6.67], [-4.58, 8.22, 6.66], [-2.28, 9.71, 6.69], [-2.29, 8.1, 8.92], [-2.29, 11.33, 8.92], [-4.58, 6.48, 8.85], [-4.58, 11.33, 11.19], [-4.58, 8.09, 11.19], [-2.29, 9.71, 11.19], [-2.29, 8.09, 13.48], [-6.87, 4.86, 13.48], [-4.58, 6.48, 13.48], [-4.58, 11.33, 15.77], [-4.58, 8.09, 15.77], [-2.29, 9.71, 15.77], [-2.29, 8.09, 18.06], [-2.29, 11.33, 18.06], [-4.58, 6.48, 18.06], [-4.55, 11.15, 20.21], [-4.87, 8.17, 20.42], [-2.17, 9.62, 20.25], [-2.73, 7.95, 22.54], [-1.74, 10.82, 22.76], [-5.01, 6.52, 22.43], [0.0, 4.72, 6.67], [0.0, 1.75, 6.66], [-6.86, 9.71, 6.69], [-6.87, 8.1, 8.92], [2.29, 4.85, 8.92], [-0.0, 0.0, 8.85], [0.0, 4.86, 11.19], [0.0, 1.62, 11.19], [2.29, 3.24, 11.19], [-6.87, 8.09, 13.48], [2.29, 4.86, 13.48], [0.0, 0.0, 13.48], [0.0, 4.86, 15.77], [0.0, 1.62, 15.77], [-6.87, 9.71, 15.77], [-6.87, 8.09, 18.06], [2.29, 4.86, 18.06], [0.0, 0.0, 18.06], [-0.15, 4.89, 20.38], [0.05, 1.7, 20.24], [2.11, 3.37, 20.24], [-7.09, 7.06, 24.38], [2.02, 4.32, 22.84], [-4.39, 10.29, 22.75], [-4.58, 4.72, 6.67], [0.0, 8.22, 6.66], [-2.28, 3.24, 6.69], [-2.29, 1.63, 8.92], [-2.29, 4.85, 8.92], [-0.0, 6.48, 8.85], [-4.58, 4.86, 11.19], [0.0, 8.09, 11.19], [-2.29, 3.24, 11.19], [-2.29, 1.62, 13.48], [-2.29, 4.86, 13.48], [0.0, 6.48, 13.48], [-4.58, 4.86, 15.77], [0.0, 8.09, 15.77], [-2.29, 3.24, 15.77], [-2.29, 1.62, 18.06], [-2.29, 4.86, 18.06], [0.0, 6.48, 18.06], [-4.49, 4.9, 20.36], [0.08, 8.16, 20.32], [-2.22, 3.13, 20.61], [-2.02, 1.93, 23.33], [-3.33, 5.17, 23.95], [0.16, 6.62, 22.67], [2.11, 5.27, 43.77], [-3.73, 11.37, 43.13], [-3.63, 9.71, 43.62], [3.67, 5.24, 43.3], [-7.11, 5.9, 43.49], [-3.51, 7.25, 43.3], [-6.2, 8.4, 42.94], [-4.58, 8.53, 42.69], [1.79, 2.9, 42.18], [3.53, 5.27, 41.49], [-6.91, 6.93, 42.22], [0.95, 1.55, 41.52], [-3.98, 11.46, 41.33], [-4.26, 8.79, 41.02], [2.54, 3.96, 41.01], [-1.65, 10.02, 41.01], [-5.79, 6.43, 40.9], [-0.51, 1.59, 40.6], [-3.32, 10.14, 40.5], [-5.06, 7.71, 39.96], [2.37, 3.7, 39.34], [-3.87, 6.96, 38.94], [-6.14, 8.61, 38.96], [-0.4, 1.22, 38.86], [-3.21, 10.18, 38.78], [3.34, 4.88, 38.48], [2.99, 6.57, 38.23], [0.13, 2.53, 37.85], [-4.46, 10.62, 37.66], [-6.16, 8.19, 37.28], [-5.82, 6.5, 37.03], [1.38, 2.08, 36.72], [-4.99, 9.31, 36.64], [-1.56, 10.25, 36.54], [-3.88, 11.81, 36.52], [-6.78, 5.34, 36.13], [4.08, 6.11, 35.53], [1.23, 2.09, 34.99], [-5.14, 9.69, 34.95], [3.26, 4.78, 34.73], [-6.27, 8.45, 34.45], [-6.58, 5.6, 34.43], [0.28, 0.74, 34.43], [-3.98, 6.83, 34.41], [-3.61, 9.63, 34.11], [1.73, 4.83, 33.89], [-5.64, 6.95, 33.86], [-2.79, 10.97, 33.33], [0.09, 0.49, 32.72], [-1.59, 10.19, 32.33], [-3.84, 11.87, 32.31], [1.88, 4.46, 32.21], [-5.5, 6.94, 32.13], [1.05, 1.64, 31.82], [0.7, 3.34, 31.57], [2.42, 5.76, 31.19], [-6.74, 7.38, 31.0], [-3.87, 11.43, 30.63], [-3.53, 9.74, 30.37], [3.66, 5.35, 30.07], [-7.3, 6.11, 29.94], [-3.85, 6.99, 29.89], [-6.17, 8.57, 29.9], [-4.5, 8.55, 29.51], [1.81, 2.86, 28.88], [3.54, 5.32, 28.35], [-7.41, 6.47, 28.22], [1.07, 1.6, 27.89], [-3.97, 11.68, 27.82], [-4.33, 8.82, 27.84], [2.62, 3.95, 27.84], [-1.7, 9.88, 27.54], [-5.95, 6.44, 27.25], [-0.08, 2.1, 26.61], [-3.38, 10.16, 27.33], [-5.04, 7.8, 26.63], [2.36, 3.67, 26.16], [-3.87, 6.75, 25.93], [-5.79, 8.87, 25.5], [-0.36, 1.09, 25.26], [-3.24, 10.11, 25.6], [3.22, 4.85, 25.24], [3.05, 6.48, 25.72], [-4.72, 10.14, 24.75], [-2.47, 8.51, 43.77], [0.85, 8.14, 43.13], [0.95, 6.47, 43.62], [-0.91, 8.48, 43.3], [-2.53, 2.66, 43.49], [1.07, 4.02, 43.3], [-1.62, 5.16, 42.94], [-0.0, 5.29, 42.69], [-2.79, 6.14, 42.18], [-1.05, 8.51, 41.49], [-2.33, 3.69, 42.22], [-3.63, 4.79, 41.52], [0.6, 8.23, 41.33], [0.32, 5.56, 41.02], [-2.04, 7.2, 41.01], [2.93, 6.78, 41.01], [-1.21, 3.2, 40.9], [-5.09, 4.83, 40.6], [1.26, 6.9, 40.5], [-0.48, 4.47, 39.96], [-2.2, 6.93, 39.34], [0.7, 3.72, 38.94], [-1.56, 5.37, 38.96], [-4.98, 4.46, 38.86], [1.37, 6.94, 38.78], [-1.24, 8.12, 38.48], [-1.59, 9.81, 38.23], [-4.45, 5.76, 37.85], [0.12, 7.38, 37.66], [-1.58, 4.96, 37.28], [-1.24, 3.26, 37.03], [-3.2, 5.32, 36.72], [-0.41, 6.08, 36.64], [3.02, 7.01, 36.54], [0.7, 8.57, 36.52], [-2.2, 2.1, 36.13], [-0.5, 9.35, 35.53], [-3.35, 5.33, 34.99], [-0.56, 6.45, 34.95], [-1.32, 8.02, 34.73], [-1.69, 5.21, 34.45], [-2.01, 2.36, 34.43], [-4.3, 3.98, 34.43], [0.6, 3.59, 34.41], [0.97, 6.4, 34.11], [-2.85, 8.07, 33.89], [-1.06, 3.71, 33.86], [1.79, 7.73, 33.33], [-4.49, 3.72, 32.72], [2.99, 6.95, 32.33], [0.73, 8.63, 32.31], [-2.69, 7.69, 32.21], [-0.92, 3.7, 32.13], [-3.53, 4.88, 31.82], [-3.88, 6.57, 31.57], [-2.16, 9.0, 31.19], [-2.17, 4.14, 31.0], [0.71, 8.19, 30.63], [1.05, 6.5, 30.37], [-0.91, 8.59, 30.08], [-2.72, 2.87, 29.95], [0.73, 3.75, 29.89], [-1.58, 5.34, 29.9], [0.09, 5.32, 29.5], [-2.76, 6.1, 28.89], [-1.03, 8.56, 28.36], [-2.81, 3.23, 28.23], [-3.51, 4.83, 27.94], [0.62, 8.44, 27.82], [0.25, 5.59, 27.82], [-1.95, 7.19, 27.84], [2.87, 6.65, 27.5], [-1.35, 3.2, 27.27], [-4.66, 5.31, 26.66], [1.19, 6.93, 27.29], [-0.48, 4.56, 26.61], [-2.21, 6.92, 26.17], [0.7, 3.54, 25.88], [-1.24, 5.62, 25.48], [-4.91, 4.29, 25.35], [1.32, 6.9, 25.54], [-1.35, 8.08, 25.18], [-1.52, 9.71, 25.75], [-0.17, 6.84, 24.71]], "largest_force_eV_per_A": 0.043}, "notes_on_the_results": {"warnings": ["Alone, the slab of Si₃N₄ has states deep in its gap, as a face that isn't fully reconstructed does. Its bare levels, the dipole and the work may therefore be far from a real surface's, and so may the line-up where the crystals hardly bond.", "The joined cell has rearranged, moving an atom of S in Na₂S by 2.7 Å, and another search could end elsewhere.", "The crystals have begun to react or mix, and the values include that. These atoms have lost at least half of their shortest bonds to their own crystal, and are bonded to the other: 2 Na of Na₂S (from S to N)."]}, "run_times": ["structure search with the learned potential PET-MAD and D3 (240 atoms): 1,542 s on 16 vCPUs (AMD EPYC).", "r²SCAN+rVV10 potentials and edges of a bulk crystal in our DFT code, 2 runs (3 to 28 atoms): 4 to 8 s each on 16 vCPUs (AMD EPYC).", "HSE06 band edges of a bulk crystal in our DFT code, 2 runs (3 to 28 atoms): 6 to 12 s each on 16 vCPUs (AMD EPYC).", "r²SCAN+rVV10 relaxation of a slab in our DFT code, 5 runs (72 to 240 atoms): 33 to 502 s each on 16 vCPUs (AMD EPYC, Intel Xeon).", "r²SCAN+rVV10 single point of a slab in our DFT code, 5 runs (72 to 240 atoms): 29 to 415 s each on 16 vCPUs (AMD EPYC, Intel Xeon)."]}